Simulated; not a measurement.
{"formula": "La5As4Se", "space_group": "C2/m", "property": "Bader charges", "method": {"name": "r²SCAN+rVV10, with Bader's analysis of the density", "program": "our DFT code", "known_error": "In our tests on over 100 crystals, our DFT code's and VASP's mean charges of an element differed by 0.01 e in the median, and by about 0.3 e at most, in perchlorates, where our DFT code's match a calculation with all the electrons."}, "notes": ["A Bader charge is not an oxidation state: in a salt it's usually smaller, and in an alloy it also counts how the atoms share the space.", "Our own script averages the atoms' charges, and gives any maximum of the density on a bond between two like atoms of a non-metal or metalloid to those atoms.", "Electrons between the atoms, as in an electride, count as an atom's unless the density has a maximum there."], "values": {"mean_charges_e": {"La": 1.66, "As": -1.72, "Se": -1.39}, "mean_basin_volumes_Å3": {"La": 23.1, "As": 35.5, "Se": 34.2}}, "structure": {"cell": {"a": 14.439, "b": 4.354, "c": 10.659, "beta": 119.51}, "sites": [["La", "2a", 0, 0, 0], ["La", "4i", 0.2023, 0, 0.8042], ["La", "4i", 0.3976, 0, 0.6033], ["As", "4i", 0.2012, 0, 0.3016], ["As", "4i", 0.4008, 0, 0.1025], ["Se", "2c", 0, 0, 0.5]], "relaxed_in": "r²SCAN+rVV10", "starting_structure": "a guess, made by putting other elements into another crystal's structure, and relaxing or resizing it with learned potentials"}, "ground_state": {"method": "r²SCAN+rVV10", "program": "our DFT code", "energy_above_hull_meV_per_atom": 1, "magnetic_order": "none"}, "run_times": {"this_property": ["Our DFT code, r²SCAN+rVV10 single point with Bader charges (10 atoms, 300 k-points): 27 s on 16 vCPUs (AMD EPYC)."]}}